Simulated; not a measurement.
{"subject": "Diffusion of Cu as an interstitial along the Σ3 (112)[1-10] symmetric tilt boundary of TiN (rock salt)", "series": ["Interstitials diffusing along the Σ3 (112)[1-10] symmetric tilt boundary of TiN (rock salt), in which the moving element changes", "Diffusion of Cu as an interstitial along grain boundaries of TiN (rock salt), in which the boundary changes"], "method": "Plane-wave PAW r²SCAN, at a cutoff of 510 eV, with no spin–orbit coupling, zero-point energy, tunnelling or entropy. The periodic cell has 240 sites and one defect, 9.5 Å from its images. Its size is fixed, as are the atoms at its second boundary, 13.4 Å away. The perfect crystal's cell has 128 sites, and meshes that are about as dense. The perfect crystal's lowest form was also relaxed in r²SCAN in a cell of 432 sites. That changes its lowest energy by -0.12 eV in r²SCAN, and the segregation energies count from there. PBEsol and RPBE take r²SCAN's change. The perfect crystal's barriers are still the smaller cell's. A learned potential proposed the defect's forms and the hops between them, some of several atoms at once, within about 4.5 Å of the boundary. An optimiser of ours then relaxed on r²SCAN's forces the forms that might be lowest, and the forms and saddles of the lowest routes, aiming at 0.03 eV/Å, on 4 k-points and with a Gaussian smearing of 0.25 eV. Those runs had no spin. Hops in which atoms pass from site to site in a ring round the cell were left out. Each relaxed hop was traced from end to end, in steps that move no atom by more than about 1 Å, so a short one may have no points but its ends and its top. No frequencies were calculated. Each energy is a single point on 24 k-points, with a search for lower electronic states, extrapolated from a smearing of 0.15 eV. There the program solves a few k-points and interpolates to the rest, and the search's trials take a coarser mesh. The other methods are such single points on r²SCAN's deciding structures, on 24 k-points, scaled to their own volume of TiN: PBEsol (480 eV, lengths × 0.9931) and RPBE (480 eV, lengths × 1.01). Lengths, charges and moments are r²SCAN's. A route is a chain of hops that carries Cu on without end, at least partly along the named direction, and its migration barrier is its highest point over that defect's lowest form. Each migration barrier counts from the lowest state in its own cell, so where the boundary binds the mover it can have a higher one than the crystal and still carry more.", "known_errors": "In random cases without a gap, a second search, twice as hard and on another potential, changed the easiest direction's value by 0.03 eV on average (2% of the mean value), and by over 0.1 eV in 4 of 32, and the other direction's by 0.02 eV on average (1% of the mean value), and by over 0.1 eV in 3 of 32. In tests, mostly of metals' grain boundaries, a new search in a cell of about twice the area changed the easiest direction's value by 0.15 eV on average (8% of the mean value), and by over 0.1 eV in 7 of 12, and the other direction's by 0.13 eV on average (6% of the mean value), and by over 0.1 eV in 3 of 11. One ordered boundary or interface at 0 K isn't a real one, which is more disordered and has many routes. ", "lab_check": "Too few measurements could be compared to pass or fail our migration barriers in conducting compounds. The mean error of r²SCAN was 1.56 eV for 3 loosely measured activation energies of guests in films of TiN (205% of their size, with all of ours too high). Such measurements disagree widely, and a film may have open gaps between its grains.", "clean_boundary": {"method": "r²SCAN", "crystal": "rock salt", "sigma": 3, "disorientation_deg": 60.0, "energy_J_m2": 2.389, "excess_volume_A": 0.42, "roomiest_hole_radius_A": 1.92, "roomiest_hole_radius_in_the_bulk_A": 1.83, "repeat_in_coincidence_cells": 1, "found_by": "A search of 555 trials on interatomic potentials, ranked by the learned PET-MAD, varied the grains' slide, the boundary's number of atoms and its repeat, at the crystal's composition. r²SCAN relaxed the lowest candidates, and this is the lowest of those that ended soundly, or the simplest that ties with it."}, "doubts": ["Some of these results are doubtful; see the notes after them."], "in_the_perfect_crystal": [{"defect": "Cu as an interstitial", "searched": {"PET-MAD": {"starts": 18, "forms": 1, "paths": 4}, "r²SCAN": {"forms": 1, "paths": 1}}, "forms": [{"form": "A", "Cu": {"neighbours_A": {"N": [1.92, 1.92, 1.92, 1.92], "Ti": [2.2, 2.2, 2.2, 2.2]}, "next_atom_beyond_those_A": 3.54, "Voronoi_volume_A3": 7.3, "Bader_charge_e": 0.48}, "over_the_lowest_form_eV": {"r²SCAN": 0.0}}], "main_hops": [{"hop": 1, "between_forms": ["A", "A"], "atoms_that_move_A": [["Cu", 2.12]], "Cu_at_the_top": {"neighbours_A": {"N": [1.77, 1.77], "Ti": [2.09, 2.09]}, "next_atom_beyond_those_A": 2.59, "Voronoi_volume_A3": 8.4, "Bader_charge_e": 0.37}, "top_over_its_two_ends_eV": {"r²SCAN": [1.21, 1.21]}, "top_over_the_lowest_form_eV": {"r²SCAN": 1.21}}], "lowest_route_in_any_direction": {"hops_in_a_repeat": 2, "repeat_A": 3.0, "highest_hop": 1, "migration_barrier_eV": {"r²SCAN": 1.21, "PBEsol": 1.27, "RPBE": 1.08}}}], "at_the_boundary": [{"defect": "Cu as an interstitial", "searched": {"PET-MAD": {"starts": 87, "forms": 26, "paths": 104}, "r²SCAN": {"forms": 10, "paths": 11, "further_tops_looked_at": 3}}, "forms": [{"form": "A", "Cu": {"height_A": 0.0, "neighbours_A": {"N": [1.94, 1.94, 2.03, 2.03]}, "next_atom_beyond_those_A": 2.57, "Voronoi_volume_A3": 9.6, "Bader_charge_e": 0.42}, "over_the_lowest_form_eV": {"r²SCAN": 0.0}}, {"form": "B", "Cu": {"height_A": 1.08, "neighbours_A": {"N": [1.93, 1.94]}, "next_atom_beyond_those_A": 2.46, "Voronoi_volume_A3": 11.5, "Bader_charge_e": 0.21}, "antisites": ["Cu on Ti"], "atoms_between_sites": ["Ti"], "host_atoms_well_off_their_sites": 1, "over_the_lowest_form_eV": {"r²SCAN": 1.72}}, {"form": "C", "Cu": {"height_A": 0.07, "neighbours_A": {"N": [1.95, 1.95, 1.97, 2.07]}, "next_atom_beyond_those_A": 2.59, "Voronoi_volume_A3": 9.7, "Bader_charge_e": 0.43}, "atoms_between_sites": ["Cu", "Ti"], "host_atoms_well_off_their_sites": 1, "over_the_lowest_form_eV": {"r²SCAN": 2.26}}, {"form": "D", "Cu": {"height_A": 0.11, "neighbours_A": {"N": [1.95, 1.95, 2.03, 2.05]}, "next_atom_beyond_those_A": 2.54, "Voronoi_volume_A3": 9.9, "Bader_charge_e": 0.5}, "atoms_between_sites": ["Cu", "Ti"], "host_atoms_well_off_their_sites": 1, "over_the_lowest_form_eV": {"r²SCAN": 2.62}}, {"form": "E", "Cu": {"height_A": 0.8, "neighbours_A": {"N": [1.95, 2.04, 2.04], "Ti": [2.21, 2.31, 2.31, 2.35, 2.57]}, "next_atom_beyond_those_A": 3.03, "Voronoi_volume_A3": 9.7, "Bader_charge_e": -0.1}, "over_the_lowest_form_eV": {"r²SCAN": 2.8}}, {"form": "F", "Cu": {"height_A": 1.27, "neighbours_A": {"N": [2.0, 2.01, 2.1, 2.23]}, "next_atom_beyond_those_A": 2.5, "Voronoi_volume_A3": 11.0, "Bader_charge_e": 0.49}, "antisites": ["Cu on Ti"], "atoms_between_sites": ["Ti"], "host_atoms_well_off_their_sites": 1, "over_the_lowest_form_eV": {"r²SCAN": 3.89}}, {"form": "G", "Cu": {"height_A": 1.29, "neighbours_A": {"N": [1.83, 1.9, 1.9]}, "next_atom_beyond_those_A": 2.14, "Voronoi_volume_A3": 9.4, "Bader_charge_e": 0.37}, "atoms_between_sites": ["Cu", "Ti"], "host_atoms_well_off_their_sites": 1, "over_the_lowest_form_eV": {"r²SCAN": 4.42}}], "main_hops": [{"hop": 1, "between_forms": ["A", "A"], "atoms_that_move_A": [["Cu", 2.99]], "Cu_at_the_top": {"height_A": 0.0, "neighbours_A": {"N": [1.85, 2.3, 2.3, 2.3, 2.3], "Ti": [2.27, 2.27, 2.44]}, "next_atom_beyond_those_A": 3.15, "Voronoi_volume_A3": 10.6, "Bader_charge_e": 0.45}, "top_over_its_two_ends_eV": {"r²SCAN": [1.88, 1.88]}, "top_over_the_lowest_form_eV": {"r²SCAN": 1.88}}, {"hop": 2, "between_forms": ["F", "B"], "atoms_that_move_A": [["Ti", 1.62]], "Ti_at_the_top": {"height_A": 0.01, "neighbours_A": {"N": [1.9, 2.05, 2.06]}, "next_atom_beyond_those_A": 2.37, "Voronoi_volume_A3": 10.3, "Bader_charge_e": 1.43}, "top_over_its_two_ends_eV": {"r²SCAN": [0.4, 2.57]}, "top_over_the_lowest_form_eV": {"r²SCAN": 4.29}}, {"hop": 3, "between_forms": ["E", "G"], "atoms_that_move_A": [["Cu", 1.92]], "Cu_at_the_top": {"height_A": 1.16, "neighbours_A": {"N": [1.8, 1.88, 2.1], "Ti": [2.09]}, "next_atom_beyond_those_A": 2.35, "Voronoi_volume_A3": 10.1, "Bader_charge_e": 0.18}, "top_over_its_two_ends_eV": {"r²SCAN": [1.68, 0.06]}, "top_over_the_lowest_form_eV": {"r²SCAN": 4.48}}, {"hop": 4, "between_forms": ["A", "G"], "atoms_that_move_A": [["Cu", 3.07], ["Ti", 0.85]], "Cu_at_the_top": {"height_A": 1.04, "neighbours_A": {"N": [1.83, 1.83]}, "next_atom_beyond_those_A": 2.13, "Voronoi_volume_A3": 9.5, "Bader_charge_e": 0.49}, "top_over_its_two_ends_eV": {"r²SCAN": [4.87, 0.46]}, "top_over_the_lowest_form_eV": {"r²SCAN": 4.87}}, {"hop": 5, "between_forms": ["D", "C"], "atoms_that_move_A": [["Ti", 2.95]], "Ti_at_the_top": {"height_A": 1.27, "neighbours_A": {"N": [1.82, 1.97, 2.18]}, "next_atom_beyond_those_A": 2.49, "Voronoi_volume_A3": 12.4, "Bader_charge_e": 1.53}, "top_over_its_two_ends_eV": {"r²SCAN": [2.29, 2.65]}, "top_over_the_lowest_form_eV": {"r²SCAN": 4.92}}], "lowest_route_along_[1-10]": {"hops_in_a_repeat": 1, "repeat_A": {"[1-10]": 2.99, "[11-1]": 0.0}, "highest_hop": 1, "migration_barrier_eV": {"r²SCAN": 1.88, "PBEsol": 2.0, "RPBE": 1.74}}, "lowest_route_along_[11-1]": {"hops_in_a_repeat": 8, "repeat_A": {"[1-10]": 2.99, "[11-1]": 7.33}, "highest_hop": 5, "migration_barrier_eV": {"r²SCAN": 4.92, "PBEsol": 5.16, "RPBE": 4.42}}}], "result": {"in the perfect crystal": {"migration_barrier_eV": {"r²SCAN": 1.21, "PBEsol": 1.27, "RPBE": 1.08}}, "along [1-10]": {"migration_barrier_eV": {"r²SCAN": 1.88, "PBEsol": 2.0, "RPBE": 1.74}}, "along [11-1]": {"migration_barrier_eV": {"r²SCAN": 4.92, "PBEsol": 5.16, "RPBE": 4.42}}, "segregation_energy_eV_negative_if_bound": {"r²SCAN": -5.89, "PBEsol": -6.13, "RPBE": -5.64}, "easiest_top_over_the_lowest_state_in_the_perfect_crystal_eV": {"r²SCAN": -4.0, "PBEsol": -4.13, "RPBE": -3.9}, "easiest_direction_less_the_perfect_crystal_eV": {"r²SCAN": 0.68, "PBEsol": 0.73, "RPBE": 0.66}, "agreement": "The methods agree on the sign. In r²SCAN, PBEsol and RPBE the migration barrier is higher along the boundary. They span 0.07 eV, or 10% of the largest.", "with_the_segregation_energy_counted": {"about": "That difference plus the segregation energy is the change in the activation energy of the flux that this defect carries, while it's dilute and in equilibrium with the perfect crystal. A strongly bound one soon fills its sites, and then gains less. Another defect may carry more.", "easiest_direction_less_the_perfect_crystal_eV": {"r²SCAN": -5.21, "PBEsol": -5.4, "RPBE": -4.98}, "agreement": "The methods agree on the sign. In r²SCAN, PBEsol and RPBE that flux has a lower activation energy along the boundary. They span 0.42 eV, or 8% of the largest."}, "log10_rates": {"about": "The common logarithm of (kT/h) exp(−E/kT), per second, with that migration barrier as E. The prefactor is assumed, and entropies and correlation are left out, so it may be off by a few powers of ten. It's for a defect that is already there.", "at_100_C": {"easiest direction": {"r²SCAN": -12.5, "PBEsol": -14.1, "RPBE": -10.6, "spread": 3.5}, "perfect crystal": {"r²SCAN": -3.5, "PBEsol": -4.3, "RPBE": -1.7, "spread": 2.6}}, "at_400_C": {"easiest direction": {"r²SCAN": -0.9, "PBEsol": -1.8, "RPBE": 0.1, "spread": 1.9}, "perfect crystal": {"r²SCAN": 4.1, "PBEsol": 3.6, "RPBE": 5.1, "spread": 1.5}}}}, "structures": {"of": "Cu as an interstitial, at the boundary, relaxed in r²SCAN", "cell_A": [[5.9852, 7.3304, 0.0], [-5.9852, 7.3304, 0.0], [0.0, 0.0, 26.7566]], "boundary_at_z_A": 13.38, "symbols": "N Ti N Ti Ti N N Ti Ti N N Ti N Ti Ti N N Ti Ti N N Ti N Ti Ti N N Ti Ti N N Ti N Ti Ti N N Ti Ti N Ti N N Ti Ti N N Ti N Ti Ti N Ti N N Ti Ti N N Ti N Ti Ti N N Ti N Ti Ti N Ti N N Ti Ti N N Ti N Ti Ti N Ti N N Ti Ti N N Ti Ti N N Ti Ti N N Ti N Ti Ti N Ti N N Ti Ti N N Ti N Ti Ti N N Ti N Ti Ti N Ti N N Ti Ti N N Ti N Ti Ti N Ti N N Ti Ti N N Ti Ti N N Ti Ti N N Ti N Ti Ti N Ti N N Ti Ti N N Ti N Ti Ti N N Ti N Ti Ti N Ti N N Ti Ti N N Ti N Ti Ti N Ti N N Ti Ti N N Ti Ti N N Ti Ti N N Ti N Ti Ti N Ti N N Ti Ti N N Ti N Ti Ti N N Ti N Ti Ti N Ti N N Ti Ti N N Ti N Ti Ti N Ti N N Ti Ti N N Ti Cu", "lowest_form_A": [[-2.24, 7.58, 0.0], [-2.24, 11.2, 0.0], [-0.75, 12.22, 1.2], [-0.75, 8.59, 1.25], [-2.24, 13.46, 1.82], [-2.24, 9.83, 1.9], [-2.24, 9.83, 24.85], [-2.24, 13.46, 24.94], [-0.75, 8.59, 25.5], [-0.75, 12.22, 25.56], [0.75, 0.25, 0.0], [0.75, 3.87, 0.0], [2.24, 4.88, 1.2], [2.24, 1.26, 1.25], [0.75, 6.13, 1.82], [0.75, 2.5, 1.9], [0.75, 2.5, 24.85], [0.75, 6.13, 24.94], [2.24, 1.26, 25.5], [2.24, 4.88, 25.56], [0.75, 7.58, 0.0], [0.75, 11.2, 0.0], [2.24, 12.22, 1.2], [2.24, 8.59, 1.25], [0.75, 13.46, 1.82], [0.75, 9.83, 1.9], [0.75, 9.83, 24.85], [0.75, 13.46, 24.94], [2.24, 8.59, 25.5], [2.24, 12.22, 25.56], [3.74, 7.58, 0.0], [3.74, 11.2, 0.0], [5.24, 12.22, 1.2], [5.24, 8.59, 1.25], [3.74, 13.46, 1.82], [3.74, 9.83, 1.9], [3.74, 9.83, 24.85], [3.74, 13.46, 24.94], [5.24, 8.59, 25.5], [5.24, 12.22, 25.56], [-0.75, 11.0, 2.78], [-0.75, 14.65, 2.79], [-2.24, 12.24, 3.64], [-2.24, 8.56, 3.69], [-0.75, 13.46, 4.48], [-0.75, 9.78, 4.54], [-2.25, 14.66, 5.39], [-2.24, 11.0, 5.4], [-0.75, 12.23, 6.22], [-0.74, 8.57, 6.24], [-2.25, 13.43, 7.1], [-2.24, 9.77, 7.11], [-0.74, 11.0, 7.94], [-0.74, 7.33, 7.96], [-2.25, 12.21, 8.81], [-2.22, 8.54, 8.84], [-0.75, 13.43, 9.64], [-0.75, 9.75, 9.71], [-2.23, 7.34, 10.55], [-2.23, 11.01, 10.57], [-0.75, 12.16, 11.44], [-0.74, 8.53, 11.55], [-2.24, 13.41, 12.12], [-2.25, 9.78, 12.16], [-0.74, 14.27, 13.38], [-0.75, 10.77, 13.38], [-2.25, 9.78, 14.6], [-2.24, 13.41, 14.64], [-0.74, 8.53, 15.21], [-0.75, 12.16, 15.31], [-2.23, 11.01, 16.19], [-2.23, 7.34, 16.21], [-0.75, 9.75, 17.05], [-0.75, 13.43, 17.11], [-2.22, 8.54, 17.91], [-2.24, 12.21, 17.95], [-0.74, 7.33, 18.8], [-0.74, 11.0, 18.82], [-2.24, 9.77, 19.64], [-2.25, 13.43, 19.66], [-0.74, 8.57, 20.52], [-0.75, 12.23, 20.54], [-2.24, 11.0, 21.36], [-2.25, 14.66, 21.37], [-0.75, 9.78, 22.22], [-0.75, 13.46, 22.28], [-2.24, 8.56, 23.07], [-2.24, 12.24, 23.12], [-0.75, 14.65, 23.96], [-0.75, 11.0, 23.98], [2.25, 3.67, 2.78], [2.24, 7.32, 2.79], [0.75, 4.91, 3.64], [0.75, 1.23, 3.69], [2.24, 6.13, 4.48], [2.24, 2.45, 4.53], [0.75, 7.33, 5.39], [0.75, 3.67, 5.4], [2.24, 4.89, 6.23], [2.25, 1.24, 6.24], [0.75, 6.1, 7.1], [0.75, 2.44, 7.11], [2.25, 3.66, 7.95], [2.25, 0.0, 7.94], [0.75, 4.89, 8.82], [0.75, 1.19, 8.83], [2.25, 6.12, 9.67], [2.25, 2.44, 9.68], [0.75, 0.01, 10.52], [0.74, 3.69, 10.56], [2.25, 4.84, 11.46], [2.3, 1.26, 11.35], [0.75, 6.07, 12.12], [0.75, 2.48, 12.12], [2.25, 7.08, 13.38], [2.27, 3.47, 13.38], [0.75, 2.48, 14.63], [0.75, 6.07, 14.63], [2.3, 1.25, 15.4], [2.25, 4.84, 15.3], [0.74, 3.69, 16.2], [0.75, 0.01, 16.23], [2.25, 2.43, 17.07], [2.25, 6.12, 17.08], [0.75, 1.19, 17.93], [0.75, 4.89, 17.94], [2.25, 0.0, 18.81], [2.25, 3.66, 18.81], [0.75, 2.44, 19.65], [0.75, 6.09, 19.66], [2.25, 1.24, 20.52], [2.24, 4.89, 20.53], [0.75, 3.67, 21.36], [0.75, 7.33, 21.37], [2.24, 2.45, 22.22], [2.24, 6.13, 22.28], [0.75, 1.23, 23.07], [0.75, 4.91, 23.12], [2.24, 7.32, 23.96], [2.25, 3.67, 23.98], [2.24, 11.0, 2.78], [2.24, 14.65, 2.79], [0.75, 12.24, 3.64], [0.75, 8.56, 3.69], [2.24, 13.46, 4.48], [2.24, 9.78, 4.54], [0.75, 14.66, 5.38], [0.75, 11.0, 5.4], [2.24, 12.23, 6.22], [2.24, 8.57, 6.24], [0.75, 13.42, 7.09], [0.75, 9.76, 7.12], [2.24, 11.0, 7.94], [2.24, 7.33, 7.96], [0.75, 12.21, 8.8], [0.75, 8.53, 8.87], [2.24, 13.43, 9.64], [2.24, 9.75, 9.71], [0.75, 7.35, 10.57], [0.75, 10.98, 10.56], [2.24, 12.16, 11.44], [2.24, 8.53, 11.55], [0.75, 13.38, 12.08], [0.75, 9.78, 12.17], [2.23, 14.27, 13.38], [2.25, 10.77, 13.38], [0.75, 9.78, 14.59], [0.75, 13.38, 14.68], [2.24, 8.53, 15.21], [2.24, 12.16, 15.31], [0.75, 10.98, 16.19], [0.75, 7.35, 16.19], [2.24, 9.75, 17.05], [2.24, 13.43, 17.11], [0.75, 8.53, 17.89], [0.75, 12.21, 17.95], [2.24, 7.33, 18.8], [2.24, 11.0, 18.82], [0.75, 9.76, 19.64], [0.75, 13.42, 19.67], [2.24, 8.56, 20.52], [2.24, 12.23, 20.54], [0.75, 11.0, 21.36], [0.75, 14.66, 21.37], [2.24, 9.78, 22.22], [2.24, 13.46, 22.28], [0.75, 8.56, 23.07], [0.75, 12.24, 23.12], [2.25, 14.65, 23.96], [2.24, 11.0, 23.98], [5.24, 11.0, 2.78], [5.24, 14.65, 2.79], [3.74, 12.24, 3.64], [3.74, 8.56, 3.69], [5.24, 13.46, 4.48], [5.24, 9.78, 4.53], [3.74, 14.66, 5.39], [3.74, 11.0, 5.4], [5.24, 12.22, 6.23], [5.24, 8.57, 6.24], [3.74, 13.43, 7.1], [3.74, 9.77, 7.11], [5.23, 10.99, 7.95], [5.23, 7.33, 7.94], [3.74, 12.21, 8.81], [3.72, 8.54, 8.84], [5.23, 13.45, 9.67], [5.23, 9.77, 9.68], [3.73, 7.34, 10.55], [3.72, 11.01, 10.57], [5.23, 12.17, 11.46], [5.18, 8.59, 11.35], [3.73, 13.41, 12.12], [3.74, 9.78, 12.16], [5.23, 14.42, 13.38], [5.21, 10.8, 13.38], [3.74, 9.78, 14.6], [3.73, 13.41, 14.64], [5.18, 8.58, 15.4], [5.23, 12.17, 15.3], [3.73, 11.01, 16.19], [3.73, 7.34, 16.21], [5.23, 9.76, 17.07], [5.23, 13.45, 17.08], [3.72, 8.54, 17.91], [3.74, 12.21, 17.95], [5.23, 7.33, 18.81], [5.23, 10.99, 18.81], [3.74, 9.77, 19.64], [3.74, 13.42, 19.66], [5.24, 8.56, 20.52], [5.24, 12.22, 20.53], [3.74, 11.0, 21.36], [3.74, 14.66, 21.37], [5.24, 9.78, 22.22], [5.24, 13.46, 22.28], [3.74, 8.56, 23.07], [3.74, 12.24, 23.12], [5.24, 14.65, 23.96], [5.24, 11.0, 23.98], [0.75, 1.0, 13.38]], "top_of_the_easiest_route_A": [[-2.24, 7.58, 0.0], [-2.24, 11.2, 0.0], [-0.75, 12.22, 1.2], [-0.75, 8.59, 1.25], [-2.24, 13.46, 1.82], [-2.24, 9.83, 1.9], [-2.24, 9.83, 24.85], [-2.24, 13.46, 24.94], [-0.75, 8.59, 25.5], [-0.75, 12.22, 25.56], [0.75, 0.25, 0.0], [0.75, 3.87, 0.0], [2.24, 4.88, 1.2], [2.24, 1.26, 1.25], [0.75, 6.13, 1.82], [0.75, 2.5, 1.9], [0.75, 2.5, 24.85], [0.75, 6.13, 24.94], [2.24, 1.26, 25.5], [2.24, 4.88, 25.56], [0.75, 7.58, 0.0], [0.75, 11.2, 0.0], [2.24, 12.22, 1.2], [2.24, 8.59, 1.25], [0.75, 13.46, 1.82], [0.75, 9.83, 1.9], [0.75, 9.83, 24.85], [0.75, 13.46, 24.94], [2.24, 8.59, 25.5], [2.24, 12.22, 25.56], [3.74, 7.58, 0.0], [3.74, 11.2, 0.0], [5.24, 12.22, 1.2], [5.24, 8.59, 1.25], [3.74, 13.46, 1.82], [3.74, 9.83, 1.9], [3.74, 9.83, 24.85], [3.74, 13.46, 24.94], [5.24, 8.59, 25.5], [5.24, 12.22, 25.56], [-0.74, 11.0, 2.77], [-0.75, 14.65, 2.79], [-2.24, 12.24, 3.64], [-2.24, 8.56, 3.68], [-0.75, 13.46, 4.48], [-0.75, 9.78, 4.53], [-2.25, 14.66, 5.38], [-2.24, 11.0, 5.39], [-0.75, 12.23, 6.22], [-0.74, 8.57, 6.23], [-2.25, 13.43, 7.1], [-2.24, 9.77, 7.09], [-0.74, 11.0, 7.94], [-0.74, 7.33, 7.94], [-2.24, 12.22, 8.81], [-2.21, 8.53, 8.79], [-0.74, 13.44, 9.65], [-0.75, 9.75, 9.7], [-2.24, 7.33, 10.52], [-2.23, 11.02, 10.57], [-0.74, 12.16, 11.45], [-0.75, 8.54, 11.52], [-2.23, 13.41, 12.12], [-2.27, 9.77, 12.14], [-0.72, 14.39, 13.38], [-0.76, 10.78, 13.38], [-2.27, 9.77, 14.62], [-2.23, 13.41, 14.63], [-0.75, 8.54, 15.24], [-0.74, 12.16, 15.31], [-2.23, 11.02, 16.18], [-2.24, 7.33, 16.24], [-0.75, 9.75, 17.06], [-0.74, 13.44, 17.1], [-2.21, 8.53, 17.97], [-2.24, 12.22, 17.95], [-0.74, 7.32, 18.82], [-0.74, 11.0, 18.82], [-2.24, 9.77, 19.67], [-2.25, 13.43, 19.66], [-0.74, 8.56, 20.52], [-0.75, 12.22, 20.54], [-2.24, 11.0, 21.37], [-2.25, 14.66, 21.37], [-0.75, 9.78, 22.22], [-0.75, 13.46, 22.28], [-2.24, 8.56, 23.08], [-2.24, 12.24, 23.12], [-0.75, 14.65, 23.97], [-0.74, 11.0, 23.98], [2.24, 3.67, 2.78], [2.24, 7.32, 2.79], [0.75, 4.91, 3.64], [0.75, 1.23, 3.68], [2.24, 6.14, 4.47], [2.24, 2.46, 4.53], [0.75, 7.33, 5.38], [0.75, 3.67, 5.39], [2.24, 4.9, 6.22], [2.24, 1.24, 6.22], [0.75, 6.1, 7.1], [0.74, 2.44, 7.09], [2.24, 3.65, 7.94], [2.24, 0.0, 7.92], [0.75, 4.89, 8.81], [0.71, 1.2, 8.79], [2.24, 6.11, 9.67], [2.24, 2.48, 9.61], [0.74, 0.0, 10.52], [0.73, 3.69, 10.57], [2.24, 4.84, 11.47], [2.24, 1.27, 11.11], [0.73, 6.08, 12.12], [0.77, 2.44, 12.14], [2.24, 7.1, 13.38], [2.24, 3.61, 13.38], [0.77, 2.44, 14.62], [0.74, 6.08, 14.63], [2.24, 1.27, 15.65], [2.24, 4.84, 15.29], [0.73, 3.69, 16.18], [0.74, -0.0, 16.24], [2.24, 2.48, 17.15], [2.24, 6.11, 17.08], [0.71, 1.2, 17.96], [0.75, 4.88, 17.95], [2.24, -0.0, 18.83], [2.24, 3.65, 18.81], [0.74, 2.44, 19.67], [0.75, 6.1, 19.66], [2.24, 1.24, 20.54], [2.24, 4.9, 20.54], [0.75, 3.67, 21.37], [0.75, 7.33, 21.37], [2.24, 2.45, 22.23], [2.24, 6.14, 22.29], [0.75, 1.23, 23.08], [0.75, 4.91, 23.12], [2.24, 7.32, 23.97], [2.25, 3.67, 23.98], [2.25, 11.01, 2.78], [2.24, 14.65, 2.79], [0.75, 12.24, 3.64], [0.75, 8.56, 3.69], [2.24, 13.46, 4.47], [2.24, 9.78, 4.53], [0.75, 14.66, 5.38], [0.75, 11.0, 5.39], [2.24, 12.22, 6.22], [2.24, 8.56, 6.24], [0.75, 13.42, 7.08], [0.75, 9.76, 7.12], [2.24, 11.0, 7.94], [2.24, 7.33, 7.96], [0.74, 12.2, 8.8], [0.76, 8.53, 8.86], [2.24, 13.42, 9.62], [2.24, 9.75, 9.71], [0.75, 7.35, 10.56], [0.75, 10.98, 10.56], [2.24, 12.14, 11.41], [2.24, 8.52, 11.56], [0.74, 13.38, 12.09], [0.74, 9.77, 12.17], [2.24, 13.99, 13.38], [2.24, 10.75, 13.38], [0.74, 9.77, 14.59], [0.74, 13.38, 14.66], [2.24, 8.51, 15.19], [2.24, 12.14, 15.35], [0.75, 10.97, 16.19], [0.75, 7.34, 16.19], [2.24, 9.75, 17.05], [2.24, 13.42, 17.13], [0.76, 8.53, 17.89], [0.74, 12.2, 17.96], [2.24, 7.33, 18.8], [2.24, 11.0, 18.82], [0.75, 9.76, 19.64], [0.75, 13.42, 19.67], [2.25, 8.56, 20.51], [2.24, 12.22, 20.54], [0.75, 11.0, 21.36], [0.75, 14.66, 21.38], [2.24, 9.78, 22.22], [2.24, 13.46, 22.28], [0.75, 8.56, 23.07], [0.75, 12.24, 23.12], [2.24, 14.65, 23.97], [2.25, 11.0, 23.98], [5.24, 11.0, 2.77], [5.24, 14.65, 2.79], [3.74, 12.24, 3.64], [3.74, 8.56, 3.69], [5.24, 13.46, 4.48], [5.24, 9.78, 4.53], [3.74, 14.66, 5.38], [3.74, 11.0, 5.4], [5.24, 12.23, 6.22], [5.23, 8.56, 6.24], [3.74, 13.42, 7.08], [3.74, 9.76, 7.12], [5.23, 11.0, 7.94], [5.22, 7.33, 7.94], [3.74, 12.2, 8.8], [3.73, 8.53, 8.86], [5.23, 13.44, 9.65], [5.24, 9.75, 9.7], [3.74, 7.35, 10.56], [3.74, 10.98, 10.56], [5.23, 12.16, 11.45], [5.24, 8.54, 11.52], [3.74, 13.38, 12.09], [3.75, 9.77, 12.17], [5.21, 14.39, 13.38], [5.25, 10.77, 13.38], [3.75, 9.77, 14.59], [3.74, 13.38, 14.67], [5.24, 8.54, 15.24], [5.23, 12.16, 15.31], [3.74, 10.98, 16.19], [3.74, 7.34, 16.19], [5.24, 9.75, 17.06], [5.23, 13.44, 17.1], [3.73, 8.53, 17.89], [3.74, 12.2, 17.96], [5.22, 7.32, 18.82], [5.23, 11.0, 18.82], [3.74, 9.76, 19.64], [3.74, 13.42, 19.67], [5.23, 8.56, 20.52], [5.24, 12.22, 20.54], [3.74, 11.0, 21.36], [3.74, 14.66, 21.38], [5.24, 9.78, 22.22], [5.24, 13.46, 22.28], [3.74, 8.56, 23.07], [3.74, 12.24, 23.12], [5.24, 14.65, 23.97], [5.24, 11.0, 23.98], [2.24, 1.18, 13.38]]}, "notes_on_the_results": {"doubts": ["For Cu as an interstitial, at the boundary: its route along [11-1] passes a form with an atom on another element's site, and such routes weren't sought systematically."]}, "run_times": ["search for forms and paths on the learned potential PET-MAD, 2 runs (241 atoms): 66 to 6,104 s each on 16 vCPUs (AMD EPYC, AMD EPYC 9755).", "r²SCAN relaxations of forms, paths and saddles in the DFT code, 11 runs (241 atoms): 470 to 5,404 s each on 16 vCPUs (AMD EPYC, Intel Xeon).", "search for forms and paths on the learned potential PET-MAD, 10 runs (129 to 241 atoms): 2 to 288 s each on 8 vCPUs (AMD EPYC, AMD EPYC 9755, Intel Xeon).", "r²SCAN relaxations of forms, paths and saddles in the DFT code, 14 runs (241 atoms): 20 to 35 s each on one H100.", "force constants on the learned potential PET-MAD, from which DFT's optimiser starts, 13 runs (241 atoms): 51 to 112 s each on 8 vCPUs (AMD EPYC 9755).", "r²SCAN single point, with a search for lower electronic states, in the DFT code, 3 runs (128 to 241 atoms): 316 to 2,699 s each on 16 vCPUs (AMD EPYC, Intel Xeon).", "r²SCAN single point, with a search for lower electronic states, in the DFT code, in which at least one calculation stopped for want of memory, 3 runs (240 atoms): 176 to 1,612 s each on 16 vCPUs (AMD EPYC).", "r²SCAN single point, with a search for lower electronic states, in the DFT code, 2 runs (241 atoms): 955 to 3,682 s each on 32 vCPUs (Intel Xeon).", "r²SCAN single point, with a search for lower electronic states, in the DFT code, 11 runs (129 to 433 atoms): 32 to 142 s each on one H100.", "PBEsol stresses of the perfect crystal, for its lattice, in the DFT code (2 atoms): 5 s on 16 vCPUs (AMD EPYC).", "PBEsol single point, with a search for lower electronic states, in the DFT code, 4 runs (241 atoms): 38 to 42 s each on one H100.", "RPBE stresses of the perfect crystal, for its lattice, in the DFT code (2 atoms): 5 s on 16 vCPUs (AMD EPYC).", "RPBE single point, with a search for lower electronic states, in the DFT code, 4 runs (241 atoms): 34 to 39 s each on one H100.", "r²SCAN single point, with a search for lower electronic states, in the DFT code, 3 runs (129 to 240 atoms): 34 to 59 s each on one H200.", "PBEsol single point, with a search for lower electronic states, in the DFT code, 2 runs (128 to 240 atoms): 151 to 1,224 s each on 16 vCPUs (AMD EPYC).", "RPBE single point, with a search for lower electronic states, in the DFT code, 2 runs (128 to 240 atoms): 141 to 1,173 s each on 16 vCPUs (AMD EPYC).", "r²SCAN relaxations of forms, paths and saddles in the DFT code, 2 runs (129 atoms): 523 to 779 s each on 8 vCPUs (AMD EPYC, Intel Xeon).", "PBEsol single point, with a search for lower electronic states, in the DFT code, 2 runs (129 atoms): 22 to 23 s each on one H200.", "RPBE single point, with a search for lower electronic states, in the DFT code, 2 runs (129 atoms): 18 to 24 s each on one H200.", "r²SCAN relaxation (129 atoms): 110 s on 8 vCPUs (AMD EPYC).", "r²SCAN relaxation (433 atoms): 33 s on one H100."]}